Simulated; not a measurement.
{"subject": "Diffusion of Hf along the Σ11 (113)[1-10] symmetric tilt boundary of Cu (fcc)", "series": ["Solutes and the host's own atoms diffusing along the Σ11 (113)[1-10] symmetric tilt boundary of Cu (fcc), in which the moving element changes", "Diffusion of Hf along grain boundaries of Cu (fcc), in which the boundary changes", "Diffusion of Hf along the Σ11 (113)[1-10] symmetric tilt boundary of metals, in which the host changes"], "method": "Plane-wave PAW r²SCAN, at a cutoff of 450 eV, with no spin–orbit coupling, zero-point energy, tunnelling or entropy. The periodic cell has 176 sites and one defect, 9.8 Å from its images. Its size is fixed, as are the atoms at its second boundary, 12.0 Å away. The perfect crystal's cell has 108 sites, and meshes that are about as dense. A learned potential proposed the defect's forms and the hops between them, some of several atoms at once, within about 4.5 Å of the boundary. An optimiser of ours then relaxed on r²SCAN's forces the forms that might be lowest, and the forms and saddles of the lowest routes, aiming at 0.03 eV/Å, on 4 k-points and with a Gaussian smearing of 0.25 eV. Those runs had no spin. It passed by those of the host's hops that the potential, corrected by the case's DFT results, put about 0.3 eV or more under their route's top. Hops in which atoms pass from site to site in a ring round the cell were left out. Each relaxed hop was traced from end to end, in steps that move no atom by more than about 1 Å, so a short one may have no points but its ends and its top. No frequencies were calculated. Each energy is a single point on 30 k-points, with a search for lower electronic states, extrapolated from a smearing of 0.15 eV. There the program solves a few k-points and interpolates to the rest, and the search's trials take a coarser mesh. The other methods are such single points on r²SCAN's deciding structures, on 30 k-points, scaled to their own volume of Cu: PBEsol (360 eV, lengths × 0.9964) and RPBE (360 eV, lengths × 1.0269). Lengths, charges and moments are r²SCAN's. A route is a chain of hops that carries Hf on without end, at least partly along the named direction, and its migration barrier is its highest point over that defect's lowest form. A guest and its vacancy or extra atom travel together, within about half the cell's width, so routes on which they part are left out. Each activation energy counts from the lowest state in its own cell, so where the boundary binds the mover it can have a higher one than the crystal and still carry more. An activation energy adds the cost of forming that defect from the lowest state of Hf in the same cell, with the host's atoms taken from or given to the perfect crystal.", "known_errors": "In random cases without a gap, a second search, twice as hard and on another potential, changed the easiest direction's value by 0.03 eV on average (2% of the mean value), and by over 0.1 eV in 4 of 32, and the other direction's by 0.02 eV on average (1% of the mean value), and by over 0.1 eV in 3 of 32. In tests, mostly of metals' grain boundaries, a new search in a cell of about twice the area changed the easiest direction's value by 0.15 eV on average (8% of the mean value), and by over 0.1 eV in 7 of 12, and the other direction's by 0.13 eV on average (6% of the mean value), and by over 0.1 eV in 3 of 11. One ordered boundary or interface at 0 K isn't a real one, which is more disordered and has many routes.", "lab_check": "This sort missed its lab check, of activation energies in metals. Differences between guests in one metal were off by 0.41 eV, or 148% of their measured size. Differences between metals' self-diffusion were off by 0.50 eV, or 54% of their measured size. Most guests' measurements are of the triple product, which includes segregation, and were compared with the route's top over the guest in the perfect crystal. The median of three of our higher-energy boundaries stood for a polycrystal. Each was taken in its easiest direction, though a real polycrystal needs the harder ones too.", "clean_boundary": {"method": "r²SCAN", "crystal": "fcc", "sigma": 11, "disorientation_deg": 50.48, "energy_J_m2": 0.348, "excess_volume_A": 0.14, "work_of_separation_J_m2": 3.36, "roomiest_hole_radius_A": 1.92, "roomiest_hole_radius_in_the_bulk_A": 1.79, "repeat_in_coincidence_cells": 1, "found_by": "A search of 2,376 trials on interatomic potentials, ranked by the learned PET-MAD, varied the grains' slide, the boundary's number of atoms and its repeat, at the crystal's composition. r²SCAN relaxed the lowest candidates, and this is the lowest of those that ended soundly, or the simplest that ties with it."}, "in_the_perfect_crystal": [{"defect": "Hf on a site", "searched": {"PET-MAD": {"starts": 5, "forms": 1}, "r²SCAN": {"forms": 1}}, "forms": [{"form": "A", "Hf": {"neighbours_A": {"Cu": [2.62, 2.62, 2.62, 2.62, 2.62, 2.62, 2.62, 2.62, 2.62, 2.62, 2.62, 2.62]}, "next_atom_beyond_those_A": 3.56, "Voronoi_volume_A3": 12.7, "from_the_nearest_Cu_site_A": 0.0, "Bader_charge_e": 1.55}, "over_the_lowest_form_eV": {"r²SCAN": 0.0}}], "lowest_form_over_the_lowest_state_of_Hf_here_eV": {"r²SCAN": 0.0, "PBEsol": 0.0, "RPBE": 0.0}}, {"defect": "Hf in place of Cu, with one Cu vacancy", "searched": {"PET-MAD": {"starts": 20, "forms": 6, "paths": 10}, "r²SCAN": {"forms": 2, "paths": 2, "further_tops_looked_at": 1}}, "forms": [{"form": "A", "Hf": {"neighbours_A": {"Cu": [2.57, 2.57, 2.57, 2.57, 2.62, 2.62, 2.71, 2.71, 2.71, 2.71, 2.78]}, "next_atom_beyond_those_A": 3.29, "Voronoi_volume_A3": 14.3, "from_the_nearest_Cu_site_A": 0.28, "Bader_charge_e": 1.59}, "emptiest_Cu_site_before_it_was_emptied": {"neighbours_A": {"Cu": [2.53, 2.53, 2.53, 2.53, 2.53, 2.53, 2.53, 2.53, 2.53, 2.53, 2.53, 2.53]}, "next_atom_beyond_those_A": 3.58, "Voronoi_volume_A3": 11.4}, "nearest_atom_to_that_site_now_A": 2.25, "Hf_to_that_A": 2.25, "over_the_lowest_form_eV": {"r²SCAN": 0.0}}, {"form": "B", "Hf": {"neighbours_A": {"Cu": [2.61, 2.62, 2.62, 2.62, 2.62, 2.62, 2.62, 2.63, 2.63, 2.63, 2.63, 2.63]}, "next_atom_beyond_those_A": 3.55, "Voronoi_volume_A3": 12.8, "from_the_nearest_Cu_site_A": 0.02, "Bader_charge_e": 1.55}, "emptiest_Cu_site_before_it_was_emptied": {"neighbours_A": {"Cu": [2.53, 2.53, 2.53, 2.53, 2.53, 2.53, 2.53, 2.53, 2.53, 2.53, 2.53, 2.53]}, "next_atom_beyond_those_A": 3.58, "Voronoi_volume_A3": 11.4}, "nearest_atom_to_that_site_now_A": 2.43, "Hf_to_that_A": 4.36, "over_the_lowest_form_eV": {"r²SCAN": 0.16}}], "lowest_form_over_the_lowest_state_of_Hf_here_eV": {"r²SCAN": 0.95, "PBEsol": 1.04, "RPBE": 0.87}, "main_hops": [{"hop": 1, "between_forms": ["A", "A"], "atoms_that_move_A": [["Hf", 1.96]], "Hf_at_the_top": {"neighbours_A": {"Cu": [2.48, 2.49, 2.49, 2.49, 2.79, 2.79, 2.79, 2.79]}, "next_atom_beyond_those_A": 3.27, "Voronoi_volume_A3": 15.6, "Bader_charge_e": 1.63}, "top_over_its_two_ends_eV": {"r²SCAN": [0.41, 0.41]}, "top_over_the_lowest_form_eV": {"r²SCAN": 0.41}}, {"hop": 2, "between_forms": ["A", "B"], "atoms_that_move_A": [["Cu", 2.41]], "Cu_at_the_top": {"neighbours_A": {"Cu": [2.33, 2.34, 2.34, 2.35]}, "next_atom_beyond_those_A": 2.68, "Voronoi_volume_A3": 14.4, "Bader_charge_e": 0.01}, "top_over_its_two_ends_eV": {"r²SCAN": [0.69, 0.53]}, "top_over_the_lowest_form_eV": {"r²SCAN": 0.69}}], "lowest_route_in_any_direction": {"hops_in_a_repeat": 7, "repeat_A": 2.53, "highest_hop": 2, "migration_barrier_eV": {"r²SCAN": 0.69, "PBEsol": 0.7, "RPBE": 0.58}}}, {"defect": "Hf as an interstitial, or on a site beside an interstitial Cu atom", "not_calculated": "The learned potential put this defect's forms, and any routes that it found, over 1 eV above another's."}], "at_the_boundary": [{"defect": "Hf on a site", "searched": {"PET-MAD": {"starts": 21, "forms": 5}, "r²SCAN": {"forms": 3}}, "forms": [{"form": "A", "Hf": {"height_A": 0.0, "neighbours_A": {"Cu": [2.61, 2.62, 2.62, 2.62, 2.65, 2.65, 2.65, 2.65, 2.72, 2.72, 2.72, 2.72]}, "next_atom_beyond_those_A": 3.5, "Voronoi_volume_A3": 13.5, "from_the_nearest_Cu_site_A": 0.1, "Bader_charge_e": 1.59}, "over_the_lowest_form_eV": {"r²SCAN": 0.0}}], "lowest_form_over_the_lowest_state_of_Hf_here_eV": {"r²SCAN": 0.0, "PBEsol": 0.0, "RPBE": 0.0}}, {"defect": "Hf in place of Cu, with one Cu vacancy", "searched": {"PET-MAD": {"starts": 142, "forms": 107, "paths": 267}, "r²SCAN": {"forms": 16, "paths": 15, "further_tops_looked_at": 1}}, "forms": [{"form": "A", "Hf": {"height_A": 0.0, "neighbours_A": {"Cu": [2.5, 2.64, 2.64, 2.8, 2.8, 2.8, 2.81, 2.99, 3.0, 3.0, 3.01, 3.18, 3.19]}, "next_atom_beyond_those_A": 3.23, "Voronoi_volume_A3": 16.2, "from_the_nearest_Cu_site_A": 1.2, "Bader_charge_e": 1.7}, "emptiest_Cu_site_before_it_was_emptied": {"height_A": 1.19, "neighbours_A": {"Cu": [2.39, 2.49, 2.51, 2.51, 2.51, 2.51, 2.53, 2.53, 2.57, 2.59, 2.59]}, "next_atom_beyond_those_A": 3.48, "Voronoi_volume_A3": 11.8}, "nearest_atom_to_that_site_now_A": 1.21, "Hf_to_that_A": 1.21, "over_the_lowest_form_eV": {"r²SCAN": 0.0}}, {"form": "B", "Hf": {"height_A": 1.1, "neighbours_A": {"Cu": [2.5, 2.55, 2.56, 2.61, 2.64, 2.66, 2.79, 2.8, 2.82, 2.9, 2.95, 3.17, 3.19]}, "next_atom_beyond_those_A": 3.66, "Voronoi_volume_A3": 14.8, "from_the_nearest_Cu_site_A": 0.48, "Bader_charge_e": 1.59}, "emptiest_Cu_site_before_it_was_emptied": {"height_A": 1.19, "neighbours_A": {"Cu": [2.39, 2.49, 2.51, 2.51, 2.51, 2.51, 2.53, 2.53, 2.57, 2.59, 2.59]}, "next_atom_beyond_those_A": 3.48, "Voronoi_volume_A3": 11.8}, "nearest_atom_to_that_site_now_A": 2.07, "Hf_to_that_A": 2.07, "over_the_lowest_form_eV": {"r²SCAN": 0.76}}, {"form": "C", "Hf": {"height_A": 0.08, "neighbours_A": {"Cu": [2.59, 2.6, 2.63, 2.64, 2.65, 2.66, 2.67, 2.68, 2.68, 2.69, 2.7]}, "next_atom_beyond_those_A": 3.49, "Voronoi_volume_A3": 14.3, "from_the_nearest_Cu_site_A": 0.11, "Bader_charge_e": 1.58}, "emptiest_Cu_site_before_it_was_emptied": {"height_A": 1.19, "neighbours_A": {"Cu": [2.39, 2.49, 2.51, 2.51, 2.51, 2.51, 2.53, 2.53, 2.57, 2.59, 2.59]}, "next_atom_beyond_those_A": 3.48, "Voronoi_volume_A3": 11.8}, "nearest_atom_to_that_site_now_A": 2.32, "Hf_to_that_A": 2.51, "over_the_lowest_form_eV": {"r²SCAN": 0.85}}, {"form": "D", "Hf": {"height_A": 1.06, "neighbours_A": {"Cu": [2.49, 2.63, 2.63, 2.64, 2.64, 2.64, 2.65, 2.66, 2.67, 2.67, 2.68]}, "next_atom_beyond_those_A": 3.33, "Voronoi_volume_A3": 13.5, "from_the_nearest_Cu_site_A": 0.14, "Bader_charge_e": 1.58}, "emptiest_Cu_site_before_it_was_emptied": {"height_A": 1.19, "neighbours_A": {"Cu": [2.39, 2.49, 2.51, 2.51, 2.51, 2.51, 2.53, 2.53, 2.57, 2.59, 2.59]}, "next_atom_beyond_those_A": 3.48, "Voronoi_volume_A3": 11.8}, "nearest_atom_to_that_site_now_A": 2.26, "Hf_to_that_A": 4.42, "over_the_lowest_form_eV": {"r²SCAN": 1.02}}, {"form": "E", "Hf": {"height_A": 0.97, "neighbours_A": {"Cu": [2.48, 2.57, 2.59, 2.62, 2.67, 2.69, 2.73, 2.74, 2.81, 2.84, 2.89]}, "next_atom_beyond_those_A": 3.21, "Voronoi_volume_A3": 14.9, "from_the_nearest_Cu_site_A": 0.44, "Bader_charge_e": 1.6}, "emptiest_Cu_site_before_it_was_emptied": {"height_A": 0.0, "neighbours_A": {"Cu": [2.53, 2.53, 2.57, 2.57, 2.57, 2.57, 2.57, 2.57, 2.59, 2.59, 2.59, 2.59]}, "next_atom_beyond_those_A": 3.6, "Voronoi_volume_A3": 12.1}, "nearest_atom_to_that_site_now_A": 2.2, "Hf_to_that_A": 2.2, "over_the_lowest_form_eV": {"r²SCAN": 1.09}}, {"form": "F", "Hf": {"height_A": 1.07, "neighbours_A": {"Cu": [2.49, 2.6, 2.61, 2.63, 2.64, 2.64, 2.64, 2.66, 2.67, 2.69, 2.71]}, "next_atom_beyond_those_A": 3.12, "Voronoi_volume_A3": 13.3, "from_the_nearest_Cu_site_A": 0.2, "Bader_charge_e": 1.55}, "emptiest_Cu_site_before_it_was_emptied": {"height_A": 1.19, "neighbours_A": {"Cu": [2.39, 2.49, 2.51, 2.51, 2.51, 2.51, 2.53, 2.53, 2.57, 2.59, 2.59]}, "next_atom_beyond_those_A": 3.48, "Voronoi_volume_A3": 11.8}, "nearest_atom_to_that_site_now_A": 2.21, "Hf_to_that_A": 3.5, "over_the_lowest_form_eV": {"r²SCAN": 1.12}}, {"form": "G", "Hf": {"height_A": 1.07, "neighbours_A": {"Cu": [2.49, 2.62, 2.63, 2.64, 2.64, 2.66, 2.66, 2.67, 2.68, 2.7, 2.72]}, "next_atom_beyond_those_A": 3.18, "Voronoi_volume_A3": 13.6, "from_the_nearest_Cu_site_A": 0.2, "Bader_charge_e": 1.59}, "emptiest_Cu_site_before_it_was_emptied": {"height_A": 2.2, "neighbours_A": {"Cu": [2.49, 2.51, 2.51, 2.53, 2.53, 2.54, 2.54, 2.54, 2.54, 2.55, 2.57, 2.57]}, "next_atom_beyond_those_A": 3.55, "Voronoi_volume_A3": 11.5}, "nearest_atom_to_that_site_now_A": 2.24, "Hf_to_that_A": 4.25, "over_the_lowest_form_eV": {"r²SCAN": 1.12}}], "lowest_form_over_the_lowest_state_of_Hf_here_eV": {"r²SCAN": 0.17, "PBEsol": 0.23, "RPBE": 0.23}, "main_hops": [{"hop": 1, "between_forms": ["A", "F"], "atoms_that_move_A": [["Cu", 2.31], ["Hf", 1.09]], "Hf_at_the_top": {"height_A": 1.02, "neighbours_A": {"Cu": [2.5, 2.58, 2.61, 2.63, 2.64, 2.65, 2.66, 2.68, 2.7, 2.72, 2.75, 2.97]}, "next_atom_beyond_those_A": 3.31, "Voronoi_volume_A3": 13.4, "Bader_charge_e": 1.57}, "top_over_its_two_ends_eV": {"r²SCAN": [1.18, 0.06]}, "top_over_the_lowest_form_eV": {"r²SCAN": 1.18}}, {"hop": 2, "between_forms": ["F", "B"], "atoms_that_move_A": [["Cu", 2.06]], "Cu_at_the_top": {"height_A": 0.25, "neighbours_A": {"Cu": [2.37, 2.45, 2.52, 2.53, 2.85, 2.88, 2.89, 2.89], "Hf": [2.75]}, "next_atom_beyond_those_A": 3.02, "Voronoi_volume_A3": 15.3, "Bader_charge_e": -0.01}, "top_over_its_two_ends_eV": {"r²SCAN": [0.15, 0.5]}, "top_over_the_lowest_form_eV": {"r²SCAN": 1.27}}, {"hop": 3, "between_forms": ["C", "E"], "atoms_that_move_A": [["Hf", 2.12]], "Hf_at_the_top": {"height_A": 0.59, "neighbours_A": {"Cu": [2.52, 2.53, 2.56, 2.57, 2.73, 2.73, 2.78, 2.79, 2.8]}, "next_atom_beyond_those_A": 3.17, "Voronoi_volume_A3": 15.3, "Bader_charge_e": 1.6}, "top_over_its_two_ends_eV": {"r²SCAN": [0.43, 0.19]}, "top_over_the_lowest_form_eV": {"r²SCAN": 1.27}}, {"hop": 4, "between_forms": ["D", "G"], "atoms_that_move_A": [["Cu", 2.28]], "Cu_at_the_top": {"height_A": 1.62, "neighbours_A": {"Cu": [2.36, 2.38, 2.38, 2.39]}, "next_atom_beyond_those_A": 2.64, "Voronoi_volume_A3": 14.0, "Bader_charge_e": 0.06}, "top_over_its_two_ends_eV": {"r²SCAN": [0.48, 0.38]}, "top_over_the_lowest_form_eV": {"r²SCAN": 1.5}}], "lowest_route_along_[1-10]": {"hops_in_a_repeat": 5, "repeat_A": {"[1-10]": 2.53, "[33-2]": 0.0}, "highest_hop": 2, "migration_barrier_eV": {"r²SCAN": 1.27, "PBEsol": 1.29, "RPBE": 1.01}}, "lowest_route_along_[33-2]": {"highest_hop": 4, "migration_barrier_eV": {"r²SCAN": 1.5, "PBEsol": 1.56, "RPBE": 1.21}}}, {"defect": "Hf as an interstitial, or on a site beside an interstitial Cu atom", "not_calculated": "The learned potential put this defect's forms, and any routes that it found, over 1 eV above another's."}], "result": {"in the perfect crystal": {"carried_in_r²SCAN_by": "Hf in place of Cu, with one Cu vacancy", "activation_energy_eV": {"r²SCAN": 1.65, "PBEsol": 1.75, "RPBE": 1.45}}, "along [1-10]": {"carried_in_r²SCAN_by": "Hf in place of Cu, with one Cu vacancy", "activation_energy_eV": {"r²SCAN": 1.44, "PBEsol": 1.52, "RPBE": 1.24}}, "along [33-2]": {"carried_in_r²SCAN_by": "Hf in place of Cu, with one Cu vacancy", "activation_energy_eV": {"r²SCAN": 1.67, "PBEsol": 1.79, "RPBE": 1.45}}, "segregation_energy_eV_negative_if_bound": {"r²SCAN": -0.39, "PBEsol": -0.4, "RPBE": -0.32}, "easiest_top_over_the_lowest_state_in_the_perfect_crystal_eV": {"r²SCAN": 1.05, "PBEsol": 1.12, "RPBE": 0.92}, "easiest_direction_less_the_perfect_crystal_eV": {"r²SCAN": -0.21, "PBEsol": -0.23, "RPBE": -0.21}, "agreement": "The methods agree on the sign. In r²SCAN, PBEsol and RPBE the activation energy is lower along the boundary. They span 0.02 eV, or 9% of the largest.", "with_the_segregation_energy_counted": {"about": "That difference plus the segregation energy is the change in the activation energy of the flux of Hf, while it's dilute and in equilibrium with the perfect crystal. A strongly bound one soon fills its sites, and then gains less.", "easiest_direction_less_the_perfect_crystal_eV": {"r²SCAN": -0.6, "PBEsol": -0.63, "RPBE": -0.53}, "agreement": "The methods agree on the sign. In r²SCAN, PBEsol and RPBE that flux has a lower activation energy along the boundary. They span 0.10 eV, or 16% of the largest."}, "log10_rates": {"about": "The common logarithm of (kT/h) exp(−E/kT), per second, with that activation energy as E. The prefactor is assumed, and entropies and correlation are left out, so it may be off by a few powers of ten.", "at_100_C": {"easiest direction": {"r²SCAN": -6.6, "PBEsol": -7.6, "RPBE": -3.9, "spread": 3.7}, "perfect crystal": {"r²SCAN": -9.4, "PBEsol": -10.7, "RPBE": -6.7, "spread": 4.0}}, "at_400_C": {"easiest direction": {"r²SCAN": 2.4, "PBEsol": 1.8, "RPBE": 3.9, "spread": 2.1}, "perfect crystal": {"r²SCAN": 0.8, "PBEsol": 0.0, "RPBE": 2.3, "spread": 2.3}}}}, "structures": {"of": "Hf in place of Cu, with one Cu vacancy, at the boundary, relaxed in r²SCAN", "cell_A": [[5.0567, -8.3857, 0.0], [5.0567, 8.3857, 0.0], [0.0, 0.0, 24.0057]], "boundary_at_z_A": 12.0, "symbols": "Cu Cu Cu Cu Cu Cu Cu Cu Cu Cu Cu Cu Cu Cu Cu Cu Cu Cu Cu Cu Cu Cu Cu Cu Cu Cu Cu Cu Cu Cu Cu Cu Cu Cu Cu Cu Cu Cu Cu Cu Cu Cu Cu Cu Cu Cu Cu Cu Cu Cu Cu Cu Cu Cu Cu Cu Cu Cu Cu Cu Cu Cu Cu Cu Cu Cu Cu Cu Cu Cu Cu Cu Cu Cu Cu Cu Cu Cu Cu Cu Cu Cu Cu Cu Cu Cu Cu Cu Cu Cu Cu Cu Cu Cu Cu Cu Cu Cu Cu Cu Cu Cu Cu Cu Cu Cu Cu Cu Cu Cu Cu Cu Cu Cu Cu Cu Cu Cu Cu Cu Cu Cu Cu Cu Cu Cu Cu Cu Cu Cu Cu Cu Cu Cu Cu Cu Cu Cu Cu Cu Cu Cu Cu Cu Cu Cu Cu Cu Cu Cu Cu Cu Cu Cu Cu Cu Cu Cu Cu Cu Cu Cu Cu Cu Cu Cu Cu Cu Cu Cu Cu Cu Cu Cu Hf", "lowest_form_A": [[3.16, 2.12, 0.0], [1.9, 0.2, 1.2], [1.9, 0.2, 22.81], [5.69, 2.12, 0.0], [4.42, 0.2, 1.2], [4.42, 0.2, 22.81], [6.95, 6.31, 0.0], [5.69, 4.39, 1.2], [5.69, 4.39, 22.81], [6.95, -2.08, 0.0], [5.69, -4.0, 1.2], [5.69, -4.0, 22.81], [8.22, 2.12, 0.0], [6.95, 0.2, 1.2], [6.95, 0.2, 22.81], [9.48, 6.31, 0.0], [8.22, 4.39, 1.2], [8.22, 4.39, 22.81], [9.48, -2.08, 0.0], [8.22, -4.0, 1.2], [8.22, -4.0, 22.81], [10.75, 2.12, 0.0], [9.48, 0.2, 1.2], [9.48, 0.2, 22.81], [1.9, 2.47, 2.21], [0.64, 0.57, 3.33], [3.16, 2.85, 4.39], [1.9, 0.95, 5.48], [1.91, 3.25, 6.56], [0.66, 1.34, 7.65], [3.15, 3.63, 8.74], [1.92, 1.77, 9.89], [0.55, 1.9, 12.0], [1.92, 1.77, 14.11], [3.15, 3.63, 15.26], [0.66, 1.34, 16.36], [1.91, 3.24, 17.45], [1.9, 0.95, 18.52], [3.16, 2.85, 19.62], [0.64, 0.57, 20.67], [1.9, 2.47, 21.8], [4.42, 2.47, 2.21], [3.16, 0.57, 3.33], [5.69, 2.85, 4.38], [4.43, 0.95, 5.48], [4.42, 3.23, 6.55], [3.16, 1.34, 7.65], [5.7, 3.61, 8.67], [4.43, 1.71, 9.76], [4.44, 3.93, 10.81], [3.29, 1.9, 12.0], [4.44, 3.94, 13.19], [4.43, 1.71, 14.24], [5.71, 3.61, 15.34], [3.16, 1.34, 16.36], [4.42, 3.23, 17.46], [4.43, 0.95, 18.52], [5.69, 2.85, 19.63], [3.16, 0.57, 20.67], [4.42, 2.47, 21.8], [5.69, 6.66, 2.21], [4.43, 4.76, 3.33], [6.96, 7.04, 4.38], [5.69, 5.14, 5.48], [5.7, 7.42, 6.53], [4.42, 5.52, 7.65], [6.97, 7.8, 8.67], [5.7, 5.88, 9.8], [5.72, 8.13, 10.8], [4.42, 6.22, 12.0], [5.72, 8.13, 13.21], [5.7, 5.88, 14.21], [6.97, 7.8, 15.33], [4.42, 5.52, 16.36], [5.7, 7.42, 17.47], [5.69, 5.14, 18.52], [6.96, 7.04, 19.63], [4.43, 4.76, 20.68], [5.69, 6.66, 21.8], [5.69, -1.72, 2.2], [4.43, -3.63, 3.33], [6.96, -1.35, 4.38], [5.7, -3.25, 5.48], [5.7, -0.97, 6.54], [4.45, -2.87, 7.65], [6.97, -0.6, 8.7], [5.74, -2.51, 9.87], [5.65, -0.14, 10.79], [4.47, -2.16, 12.0], [5.65, -0.14, 13.22], [5.74, -2.51, 14.14], [6.97, -0.6, 15.31], [4.46, -2.87, 16.36], [5.7, -0.96, 17.47], [5.7, -3.24, 18.53], [6.96, -1.35, 19.63], [4.43, -3.63, 20.67], [5.69, -1.72, 21.8], [6.96, 2.47, 2.21], [5.69, 0.57, 3.33], [8.23, 2.85, 4.38], [6.96, 0.94, 5.47], [6.96, 3.22, 6.53], [5.7, 1.32, 7.63], [8.24, 3.61, 8.67], [6.97, 1.72, 9.78], [6.97, 3.98, 10.8], [5.75, 2.08, 12.0], [6.98, 3.98, 13.2], [6.97, 1.72, 14.22], [8.24, 3.61, 15.34], [5.7, 1.32, 16.38], [6.96, 3.22, 17.48], [6.96, 0.94, 18.53], [8.23, 2.85, 19.63], [5.69, 0.57, 20.68], [6.95, 2.47, 21.8], [8.22, 6.66, 2.21], [6.96, 4.76, 3.33], [9.49, 7.04, 4.38], [8.23, 5.14, 5.48], [8.23, 7.42, 6.53], [6.97, 5.52, 7.63], [9.49, 7.79, 8.67], [8.24, 5.88, 9.8], [8.22, 8.13, 10.8], [6.98, 6.23, 12.0], [8.22, 8.13, 13.21], [8.24, 5.88, 14.21], [9.49, 7.79, 15.34], [6.97, 5.52, 16.38], [8.23, 7.42, 17.48], [8.23, 5.14, 18.52], [9.49, 7.04, 19.63], [6.96, 4.76, 20.67], [8.22, 6.66, 21.8], [8.22, -1.72, 2.2], [6.96, -3.63, 3.33], [9.49, -1.34, 4.38], [8.22, -3.25, 5.48], [8.22, -0.97, 6.54], [6.97, -2.86, 7.65], [9.5, -0.59, 8.67], [8.2, -2.52, 9.87], [8.29, -0.14, 10.79], [6.97, -1.73, 12.0], [8.3, -0.14, 13.22], [8.2, -2.52, 14.14], [9.5, -0.59, 15.34], [6.97, -2.86, 16.35], [8.23, -0.97, 17.47], [8.22, -3.24, 18.52], [9.49, -1.34, 19.63], [6.96, -3.62, 20.68], [8.22, -1.72, 21.8], [9.48, 2.47, 2.21], [8.22, 0.57, 3.33], [10.75, 2.85, 4.39], [9.49, 0.95, 5.48], [9.5, 3.23, 6.55], [8.23, 1.32, 7.63], [10.79, 3.63, 8.74], [9.52, 1.71, 9.77], [9.51, 3.94, 10.81], [8.21, 2.08, 12.0], [9.51, 3.94, 13.19], [9.52, 1.71, 14.24], [10.79, 3.63, 15.27], [8.23, 1.32, 16.38], [9.5, 3.23, 17.46], [9.49, 0.95, 18.52], [10.76, 2.85, 19.62], [8.22, 0.57, 20.68], [9.48, 2.47, 21.8], [1.92, 4.16, 12.0]], "top_of_the_easiest_route_A": [[3.16, 2.12, 0.0], [1.9, 0.2, 1.2], [1.9, 0.2, 22.81], [5.69, 2.12, 0.0], [4.42, 0.2, 1.2], [4.42, 0.2, 22.81], [6.95, 6.31, 0.0], [5.69, 4.39, 1.2], [5.69, 4.39, 22.81], [6.95, -2.08, 0.0], [5.69, -4.0, 1.2], [5.69, -4.0, 22.81], [8.22, 2.12, 0.0], [6.95, 0.2, 1.2], [6.95, 0.2, 22.81], [9.48, 6.31, 0.0], [8.22, 4.39, 1.2], [8.22, 4.39, 22.81], [9.48, -2.08, 0.0], [8.22, -4.0, 1.2], [8.22, -4.0, 22.81], [10.75, 2.12, 0.0], [9.48, 0.2, 1.2], [9.48, 0.2, 22.81], [1.89, 2.48, 2.2], [0.63, 0.58, 3.32], [3.15, 2.86, 4.37], [1.89, 0.97, 5.46], [1.88, 3.26, 6.5], [0.63, 1.35, 7.59], [3.17, 3.64, 8.63], [1.91, 1.65, 9.74], [0.62, 1.95, 12.04], [2.15, 3.94, 13.37], [1.95, 1.67, 14.26], [3.27, 3.6, 15.42], [0.68, 1.31, 16.4], [1.94, 3.21, 17.5], [1.93, 0.93, 18.55], [3.19, 2.84, 19.64], [0.65, 0.56, 20.68], [1.9, 2.47, 21.8], [4.42, 2.47, 2.2], [3.16, 0.58, 3.32], [5.68, 2.86, 4.35], [4.42, 0.97, 5.47], [4.43, 3.25, 6.5], [3.16, 1.37, 7.61], [5.64, 3.65, 8.68], [4.4, 1.85, 9.89], [4.49, 4.07, 11.76], [3.18, 1.93, 12.06], [4.46, 1.76, 14.2], [5.74, 3.61, 15.31], [3.21, 1.31, 16.39], [4.49, 3.22, 17.5], [4.46, 0.94, 18.54], [5.72, 2.84, 19.64], [3.18, 0.56, 20.68], [4.43, 2.47, 21.81], [5.68, 6.67, 2.2], [4.41, 4.77, 3.32], [6.94, 7.06, 4.36], [5.67, 5.16, 5.46], [5.67, 7.45, 6.51], [4.41, 5.56, 7.62], [6.94, 7.78, 8.65], [5.64, 5.88, 9.84], [5.71, 8.17, 10.8], [4.43, 6.42, 12.02], [5.76, 8.14, 13.23], [5.73, 5.85, 14.18], [7.0, 7.77, 15.35], [4.49, 5.52, 16.38], [5.73, 7.41, 17.49], [5.73, 5.14, 18.54], [6.98, 7.03, 19.64], [4.44, 4.76, 20.68], [5.7, 6.66, 21.81], [5.68, -1.72, 2.2], [4.42, -3.61, 3.33], [6.94, -1.33, 4.38], [5.68, -3.22, 5.48], [5.68, -0.93, 6.54], [4.39, -2.83, 7.62], [6.94, -0.54, 8.68], [5.62, -2.4, 9.76], [5.67, -0.17, 10.81], [4.48, -2.14, 11.99], [5.72, -0.19, 13.23], [5.77, -2.5, 14.2], [7.0, -0.59, 15.34], [4.48, -2.87, 16.37], [5.73, -0.97, 17.47], [5.72, -3.25, 18.53], [6.98, -1.35, 19.63], [4.44, -3.63, 20.68], [5.7, -1.72, 21.8], [6.95, 2.47, 2.19], [5.68, 0.58, 3.32], [8.2, 2.86, 4.35], [6.94, 0.96, 5.47], [6.93, 3.24, 6.51], [5.67, 1.37, 7.65], [8.16, 3.63, 8.65], [6.95, 1.74, 9.79], [6.83, 3.96, 10.8], [5.76, 1.99, 12.04], [7.0, 3.96, 13.18], [6.99, 1.72, 14.23], [8.28, 3.6, 15.31], [5.72, 1.33, 16.37], [7.0, 3.23, 17.47], [6.98, 0.94, 18.53], [8.24, 2.84, 19.63], [5.71, 0.56, 20.68], [6.96, 2.47, 21.81], [8.21, 6.67, 2.2], [6.94, 4.77, 3.32], [9.47, 7.06, 4.37], [8.2, 5.16, 5.46], [8.2, 7.45, 6.52], [6.92, 5.53, 7.61], [9.45, 7.88, 8.67], [8.16, 5.92, 9.78], [8.22, 8.16, 10.81], [6.97, 6.22, 12.0], [8.28, 8.12, 13.22], [8.28, 5.85, 14.19], [9.53, 7.79, 15.34], [7.0, 5.5, 16.37], [8.26, 7.41, 17.49], [8.25, 5.13, 18.53], [9.51, 7.03, 19.64], [6.97, 4.76, 20.68], [8.23, 6.66, 21.81], [8.21, -1.72, 2.2], [6.94, -3.61, 3.32], [9.47, -1.33, 4.36], [8.2, -3.22, 5.47], [8.2, -0.94, 6.53], [6.94, -2.84, 7.65], [9.49, -0.54, 8.66], [8.25, -2.42, 9.8], [8.21, -0.14, 10.81], [7.0, -2.01, 12.05], [8.27, -0.15, 13.23], [8.32, -2.48, 14.21], [9.54, -0.6, 15.34], [7.02, -2.87, 16.38], [8.26, -0.97, 17.48], [8.26, -3.25, 18.54], [9.51, -1.35, 19.64], [6.97, -3.63, 20.68], [8.23, -1.72, 21.8], [9.48, 2.47, 2.2], [8.21, 0.57, 3.32], [10.74, 2.86, 4.36], [9.47, 0.96, 5.46], [9.45, 3.25, 6.49], [8.21, 1.35, 7.62], [10.69, 3.63, 8.62], [9.5, 1.74, 9.8], [9.32, 4.0, 10.78], [8.24, 2.09, 12.02], [9.67, 3.96, 13.16], [9.54, 1.71, 14.24], [10.82, 3.6, 15.36], [8.26, 1.32, 16.39], [9.52, 3.23, 17.48], [9.51, 0.94, 18.54], [10.77, 2.84, 19.64], [8.23, 0.56, 20.68], [9.49, 2.47, 21.8], [1.87, 3.99, 10.9]]}, "run_times": ["search for forms and paths on the learned potential PET-MAD, 14 runs (107 to 176 atoms): 2 to 3,317 s each on 8 vCPUs (AMD EPYC, Intel Xeon).", "search for forms and paths on the learned potential PET-MAD, 2 runs (175 to 177 atoms): 2,391 to 4,588 s each on 16 vCPUs (AMD EPYC).", "force constants on the learned potential PET-MAD, from which DFT's optimiser starts, 13 runs (175 to 176 atoms): 55 to 212 s each on 8 vCPUs (AMD EPYC).", "r²SCAN relaxations of forms, paths and saddles in the DFT code, 14 runs (175 to 176 atoms): 11 to 72 s each on one H100.", "r²SCAN single point, with a search for lower electronic states, in the DFT code, 17 runs (107 to 176 atoms): 33 to 70 s each on one H100.", "PBEsol stresses of the perfect crystal, for its lattice, in the DFT code (1 atoms): 4 s on 16 vCPUs (AMD EPYC).", "PBEsol single point, with a search for lower electronic states, in the DFT code, 4 runs (175 to 176 atoms): 25 to 30 s each on one H100.", "RPBE stresses of the perfect crystal, for its lattice, in the DFT code (1 atoms): 5 s on 16 vCPUs (AMD EPYC).", "RPBE single point, with a search for lower electronic states, in the DFT code, 4 runs (175 to 176 atoms): 27 to 34 s each on one H100.", "r²SCAN single point, with a search for lower electronic states, in the DFT code, 2 runs (108 to 176 atoms): 371 to 789 s each on 16 vCPUs (AMD EPYC).", "PBEsol single point, with a search for lower electronic states, in the DFT code (176 atoms): 521 s on 16 vCPUs (AMD EPYC).", "RPBE single point, with a search for lower electronic states, in the DFT code (176 atoms): 469 s on 16 vCPUs (AMD EPYC).", "r²SCAN relaxations of forms, paths and saddles in the DFT code, 5 runs (107 to 108 atoms): 156 to 443 s each on 8 vCPUs (AMD EPYC 9755).", "PBEsol single point, with a search for lower electronic states, in the DFT code, 4 runs (107 to 108 atoms): 311 to 635 s each on 8 vCPUs (AMD EPYC, AMD EPYC 9755).", "RPBE single point, with a search for lower electronic states, in the DFT code, 4 runs (107 to 108 atoms): 339 to 727 s each on 8 vCPUs (AMD EPYC, AMD EPYC 9755)."]}